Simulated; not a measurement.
{"film": "amorphous In–Hf–Zn oxide (In:Hf:Zn = 3:1:2)", "defect": "one H in an oxygen vacancy", "series": "Single H atoms in oxygen vacancies in amorphous In–Hf–Zn oxide (In:Hf:Zn = 3:1:2), from site to site", "method": "Plane-wave PAW DFT in our DFT code, at the one k-point (¼, ¼, ¼) and at the film's own fixed lattice. r²SCAN found the structures, with the middle of a smooth cutoff at 330 eV in the searches and then at 540 eV. HSE06, DD-PBE0 and HISS are single points at those structures, at 510 eV. DD-PBE0 has 1/ε∞ = 0.251 of exact exchange, by the film's calculated ε∞, and HISS is a double range-separated hybrid. An even number of electrons was relaxed without spin, and then tested for a lower magnetic state in r²SCAN, but in the hybrids only at saddles with a narrow gap. \"HSE06, relaxed\" is no single point, but has each structure converged again in HSE06. At each charge DFT relaxed starting structures about the site, and for a full shell that stayed there a learned potential proposed more. The lowest form at the site was taken, which needn't be the lowest in the cell. Where hops were searched, it then settled, step by step, into any lower minimum that it reaches with its electrons kept, either over less than 0.2 eV or, if that minimum is no hop away, by a way no higher than its lowest hop. Values are for the settled form unless they say otherwise. Only forms with the H on metal were searched, and a hydroxyl beside trapped electrons may lie lower, as one did by 1.1 eV in r²SCAN in a cell of amorphous SnO₂. Further electrons count as the defect's if a metal within 4.2 Å of the H has a good share of them, so their trap may be a new bond beside it. Some starts at −1 moved metals, an O or the H by 1 to 3 Å to make room for one, and how fast such a form arises is unknown. The learned potential followed up only the first round of those starts, and only where that gave a new or lower form. A hop moves an O or H by over 1.5 Å to another site, or changes what an H is bonded to. It keeps any trapped electrons at every minimum and saddle on its way, and in r²SCAN has a barrier back of at least 0.15 eV. Its barrier is r²SCAN's highest saddle over the start, with no zero-point energy or correction for images. Where it has several, those within 0.1 eV of that one were tested too, and some lower ones, as where its prefactor is large. Its rate adds the waiting time over any of them that lengthens the wait by a quarter or more in some method. An untested one may still be the slowest. A rate is along that one way, and counts no time in any minimum but the start. A hop's end may fall further. A single hop may be undone, so these aren't the activation energies of diffusion. Climbing-image nudged elastic bands (NEBs) ran towards the likeliest neighbouring minima. A saddle was sought at each hump, and any that converged was relaxed down both sides, until saddles, or NEBs with no hump, joined the two ends, or a few rounds had run. The lowest hops found are given, with each sort of end in turn. Rates are from harmonic transition-state theory with quantum modes and no thermal expansion, times Skodje and Truhlar's tunnelling factor for a parabolic barrier. A prefactor is one saddle's rate divided by exp(−barrier/kT), so it includes the zero-point energy, which the barrier leaves out. Every method's rate has r²SCAN's prefactor, in which any other mode within 15 cm⁻¹ of zero counts as 15. The modes are the whole cell's, at the lower cutoff. Structures and charges are r²SCAN's. A metal counts as bonded to O and to H within 2.65 and 2.45 Å for In, 2.75 and 2.45 Å for Hf and 2.5 and 2.25 Å for Zn. A bond to O is broken or made if it passes that by 0.15 Å on both sides. Coordinates are in Å from the O, the vacant site, the H or the middle of two H.", "film's_making": "The film is modelled by 6 cubic and periodic cells of 145 atoms, with no surface and no hydrogen of their own. They're fully oxidised (In at +3, Hf at +4, Zn at +2), so no cation dopes them, and they have no carriers. A learned potential cooled each from a melt, at 30 K/ps from 1,900 to 700 K, at no pressure. Its cations began mixed at random, and cells so small can't show whether they would separate. 1 more of this film's cells was dropped for beginning to crystallise. r²SCAN relaxed the cells to zero pressure, though a cube keeps a shear stress, mostly of 1 to 2 GPa, and aged them: it put a vacancy (neutral, and +2) or a proton at each O, or a hydride beside each metal atom, relaxed, undid that and relaxed again, and kept forms that were over 0.04 eV lower with no O–O or metal–metal bond. A wider search can still find lower ones. A sputtered or ALD film isn't made so, and its structure may differ.", "known_errors": "A random sample of defects was repeated, across some tens of amorphous oxides of In or Sn with various other cations. At the same structures, 55 r²SCAN barriers differed in VASP by 0.04 eV (root mean square; 5% of their mean). Against the RPA at the same structures, 227 barriers differed by 14% of their mean in r²SCAN, 8% in HSE06, 7% in DD-PBE0 and 18% in HISS (root mean squares). On average r²SCAN's were 7% lower, and HISS's 7% higher. The following tests are of the same methods in amorphous In–Ga–Zn oxides, and not in this film. At 34 sites r²SCAN's search was repeated with twice the effort and another seed. Of their 50 lowest barriers, 37 stayed within 0.05 eV. The rest moved by a median of 24%, and three several-fold, mostly as the defect began in another form. At the full cutoff and with opposite finite differences, 12 hops' r²SCAN prefactors moved by 0.08 of a decade (root mean square; 20%), but the harmonic approximation itself wasn't tested. Converged again in cells eight times as large, in r²SCAN at the lower cutoff, 61 barriers moved by 0.10 eV (root mean square; 12% of their mean), and most where the defect rearranges the film widely. Nine more had saddles whose filled level lay over r²SCAN's conduction edge or within 0.3 eV of it, and at least four of those ionised. Even with their electrons kept at the defect, the nine fell by 25% on average (17% in HSE06 at those structures), and two by over 75%.", "lab_check": "Nothing that this method gives for defects in this film has been checked against measurements. Against six measured amorphous oxides with Sn or Mg, HSE06's gaps were on average 31% too narrow, and HISS's and DD-PBE0's 12 and 15% off (root mean squares). What follows is of the same method in oxides of In, Ga and Zn alone. We found no measured barrier or rate that is known to be this defect's, so these values are unchecked. Models of films' anneals and transistors' drift that were built on like calculations have missed their tests against measurements.", "cell": {"atoms": "In30 Hf10 Zn20 O85", "side_Å": 12.21, "film's_density_g/cm³": 7.16}, "site": "cell 5, site 60 (In3Zn), an O that was chosen at random, apart from its cell's others", "charges": [{"charge": "+1", "start": {"vacant_O_site_in_the_perfect_film": {"its_metals_(and_how_many_O_each_has)": "In at 2.05 Å (5 O), Zn at 2.14 Å (5 O), In at 2.15 Å (6 O), In at 2.21 Å (6 O)", "Bader_charge_e": -1.31, "electron's_potential_energy_over_the_mean_at_O_eV": -0.32}, "hydrogen_is": "H on metal", "hydrogen": [{"nearest_O_Å": 2.724, "its_metals": "In at 1.83 Å (4 O), In at 2.14 Å (5 O)", "Bader_charge_e": -0.48}]}, "search": "36 relaxations at neighbouring places, 22 NEBs and 30 saddles", "hops": [{"hop": "from H on metal to a hydroxyl", "saddles_on_the_way": 1, "H_moves_Å": [2.76], "film's_change": {"furthest_move": "O by 0.74 Å", "move_over_0.5_Å": "1 O, 2 Zn and 1 In", "bonds_broken": "3 In–O and 4 Zn–O", "bonds_made": "3 Zn–O"}, "saddle": {"its_unstable_mode_moves_most": "H", "hydrogen": [{"nearest_O_Å": 1.561, "its_metals": "In at 1.86 Å (4 O)", "Bader_charge_e": -0.06}], "atoms_within_3.5_Å_of_the_moving_H_xyz": "H 0.00 0.00 0.00; O -0.30 1.53 -0.05; In 0.36 -1.44 -1.12; Zn -1.63 0.71 1.41; O 1.62 0.44 -2.03; O -2.67 0.20 -0.24; O 0.07 0.99 2.52; Zn -0.05 1.32 -2.57; In 1.82 -0.37 2.22; O -0.82 -0.88 -2.85; Hf 0.62 2.75 1.34; O 2.38 1.47 1.39; In -0.93 -2.64 1.71; In 2.81 1.58 -0.70; O -2.21 -1.01 2.34; Zn -1.42 2.92 -0.92", "imaginary_wavenumber_cm⁻¹": 1008}, "end": {"hydrogen_is": "a hydroxyl", "hydrogen": [{"nearest_O_Å": 0.995, "next_O_Å": 1.61, "between_those_O_Å": 2.6, "nearest_O's_metals": "Zn at 2.16 Å (5 O), Hf at 2.18 Å (7 O), Zn at 2.23 Å (5 O)", "Bader_charge_e": 0.61}], "trapped_electrons": {"of_the_highest_filled_level": "In with 3 O has 17% (and gains 0.72 e), In with 4 O has 11% (and gains 0.45 e)", "closest_of_those_metals": "In–In at 2.83 Å, against 3.56 in the perfect film"}}, "end_over_the_start_eV": {"r²SCAN": -0.86, "HSE06": -1.05, "DD-PBE0": -1.05, "HISS": -1.07, "HSE06, relaxed": -1.05}, "barrier_eV": {"r²SCAN": 0.91, "HSE06": 0.89, "DD-PBE0": 0.9, "HISS": 1.02, "HSE06, relaxed": 0.88}, "barrier's_range_across_methods": {"eV": 0.14, "percent_of_their_mean": 16}, "zero-point_change_eV": -0.05, "rates": {"100 °C": {"prefactor_THz": 140.0, "log10_of_the_rate_per_second": {"r²SCAN": 1.9, "HSE06": 2.2, "DD-PBE0": 2.0, "HISS": 0.4, "HSE06, relaxed": 2.3}, "range_in_decades": 1.9, "H's_rate_over_D's": 2.4}, "250 °C": {"prefactor_THz": 75.0, "log10_of_the_rate_per_second": {"r²SCAN": 5.1, "HSE06": 5.3, "DD-PBE0": 5.3, "HISS": 4.0, "HSE06, relaxed": 5.4}, "range_in_decades": 1.4, "H's_rate_over_D's": 1.8}, "400 °C": {"prefactor_THz": 59.0, "log10_of_the_rate_per_second": {"r²SCAN": 7.0, "HSE06": 7.1, "DD-PBE0": 7.1, "HISS": 6.1, "HSE06, relaxed": 7.2}, "range_in_decades": 1.1, "H's_rate_over_D's": 1.6}}}, {"hop": "H moves among the metals", "saddles_on_the_way": 1, "H_moves_Å": [2.62], "film's_change": {"furthest_move": "O by 2.59 Å", "move_over_0.5_Å": "6 O and 1 Zn", "bonds_broken": "4 In–O, 1 Hf–O and 3 Zn–O", "bonds_made": "3 In–O and 3 Zn–O"}, "saddle": {"its_unstable_mode_moves_most": "O", "hydrogen": [{"nearest_O_Å": 2.317, "its_metals": "In at 1.76 Å (5 O), In at 2.18 Å (5 O)", "Bader_charge_e": -0.38}], "moving_O's_metals": "In at 2.01 Å (5 O), In at 2.04 Å (5 O), In at 2.21 Å (6 O), In at 2.51 Å (5 O)", "atoms_within_3.5_Å_of_the_moving_O_xyz": "O 0.00 0.00 0.00; In -1.75 -0.92 0.35; In 1.03 1.63 0.66; In 1.52 -1.51 -0.51; H 0.24 1.88 -1.35; In -0.23 0.57 -2.43; O -0.20 -2.55 0.32; O 2.76 0.01 0.28; O 1.41 -0.79 -2.50; O -1.25 -1.35 -2.46; O -2.93 0.85 0.98; O -0.72 2.94 1.12; O 1.51 1.20 2.64; O -1.72 -1.40 2.48; Hf 0.16 -2.35 2.45; Zn -2.28 2.63 -0.05", "imaginary_wavenumber_cm⁻¹": 130}, "end": {"hydrogen_is": "H on metal", "hydrogen": [{"nearest_O_Å": 2.336, "its_metals": "In at 1.75 Å (4 O), In at 2.25 Å (4 O)", "Bader_charge_e": -0.4}]}, "end_over_the_start_eV": {"r²SCAN": 0.07, "HSE06": -0.11, "DD-PBE0": -0.1, "HISS": -0.29, "HSE06, relaxed": -0.11}, "barrier_eV": {"r²SCAN": 1.1, "HSE06": 1.03, "DD-PBE0": 1.04, "HISS": 1.03}, "barrier's_range_across_methods": {"eV": 0.07, "percent_of_their_mean": 6}, "zero-point_change_eV": 0.02, "rates": {"100 °C": {"prefactor_THz": 16.0, "log10_of_the_rate_per_second": {"r²SCAN": -1.6, "HSE06": -0.7, "DD-PBE0": -0.8, "HISS": -0.7}, "range_in_decades": 0.9, "H's_rate_over_D's": 0.9}, "250 °C": {"prefactor_THz": 21.0, "log10_of_the_rate_per_second": {"r²SCAN": 2.7, "HSE06": 3.4, "DD-PBE0": 3.3, "HISS": 3.4}, "range_in_decades": 0.6, "H's_rate_over_D's": 1.0}, "400 °C": {"prefactor_THz": 23.0, "log10_of_the_rate_per_second": {"r²SCAN": 5.1, "HSE06": 5.6, "DD-PBE0": 5.6, "HISS": 5.6}, "range_in_decades": 0.5, "H's_rate_over_D's": 1.0}}, "notes": ["At the saddle, a run in relaxed HSE06 failed."]}, {"hop": "from H on metal to a hydroxyl", "saddles_on_the_way": 1, "H_moves_Å": [2.73], "film's_change": {"furthest_move": "Zn by 0.70 Å", "move_over_0.5_Å": "1 Zn and 1 In", "bonds_broken": "2 In–O and 1 Zn–O", "bonds_made": "2 Zn–O"}, "saddle": {"its_unstable_mode_moves_most": "H", "hydrogen": [{"nearest_O_Å": 1.497, "its_metals": "In at 1.91 Å (4 O), Zn at 2.18 Å (5 O)", "Bader_charge_e": -0.02}], "atoms_within_3.5_Å_of_the_moving_H_xyz": "H 0.00 0.00 0.00; O -1.31 0.72 -0.09; In 1.46 -0.80 -0.94; Zn -0.38 1.43 1.61; O 0.80 2.38 0.12; In 0.30 -1.87 1.84; In -2.43 -0.94 0.64; O 0.34 -0.29 -2.70; O -1.02 -0.30 2.55; In -1.71 0.35 -2.32; O -1.28 -2.70 0.83; O -2.38 -1.45 -1.49; Zn 1.09 2.02 -2.20; O 0.62 -2.94 -1.12; O 2.73 1.05 -1.72; O 1.30 1.64 2.70; O -0.77 2.12 -2.62", "imaginary_wavenumber_cm⁻¹": 1103}, "end": {"hydrogen_is": "a hydroxyl", "hydrogen": [{"nearest_O_Å": 1.017, "next_O_Å": 1.51, "between_those_O_Å": 2.5, "nearest_O's_metals": "In at 2.20 Å (6 O), In at 2.25 Å (6 O), In at 2.27 Å (6 O), Zn at 2.39 Å (5 O)", "Bader_charge_e": 0.63}], "trapped_electrons": {"of_the_highest_filled_level": "In with 4 O has 17% (and gains 0.66 e), In with 4 O has 13% (and gains 0.50 e)", "closest_of_those_metals": "In–In at 2.79 Å, against 3.56 in the perfect film"}}, "end_over_the_start_eV": {"r²SCAN": -0.56, "HSE06": -0.73, "DD-PBE0": -0.73, "HISS": -0.71, "HSE06, relaxed": -0.73}, "barrier_eV": {"r²SCAN": 1.14, "HSE06": 1.16, "DD-PBE0": 1.17, "HISS": 1.34, "HSE06, relaxed": 1.16}, "barrier's_range_across_methods": {"eV": 0.2, "percent_of_their_mean": 17}, "zero-point_change_eV": -0.05, "rates": {"100 °C": {"prefactor_THz": 110.0, "log10_of_the_rate_per_second": {"r²SCAN": -1.4, "HSE06": -1.7, "DD-PBE0": -1.8, "HISS": -4.1, "HSE06, relaxed": -1.7}, "range_in_decades": 2.7, "H's_rate_over_D's": 2.7}, "250 °C": {"prefactor_THz": 52.0, "log10_of_the_rate_per_second": {"r²SCAN": 2.7, "HSE06": 2.5, "DD-PBE0": 2.4, "HISS": 0.8, "HSE06, relaxed": 2.5}, "range_in_decades": 1.9, "H's_rate_over_D's": 1.9}, "400 °C": {"prefactor_THz": 39.0, "log10_of_the_rate_per_second": {"r²SCAN": 5.0, "HSE06": 4.9, "DD-PBE0": 4.8, "HISS": 3.5, "HSE06, relaxed": 4.9}, "range_in_decades": 1.5, "H's_rate_over_D's": 1.6}}}]}], "note_on_the_runs": "A run of rough relaxations has up to four, with the time of all and the steps of the longest.", "run_times": ["rough r²SCAN relaxations of a search, in our DFT code, 9 runs (145 atoms): 373 to 1,422 s each on 4 vCPUs (AMD EPYC, Intel Xeon).", "rough r²SCAN bands, with their saddles and descents, in our DFT code, 22 runs (145 atoms): 237 to 3,600 s each on 4 vCPUs (AMD EPYC, Intel Xeon).", "r²SCAN saddle search and single point, in our DFT code, 3 runs (145 atoms): 237 to 742 s each on 8 vCPUs (AMD EPYC, Intel Xeon).", "single points in HSE06, DD-PBE0, HISS, with the search for lower states, in our DFT code, 6 runs (145 atoms): 42 to 53 s each on one H100.", "HSE06 saddle search and single point, in our DFT code, 2 runs (145 atoms): 30 to 31 s each on one H100.", "r²SCAN relaxation and single point, in our DFT code, 3 runs (145 atoms): 189 to 668 s each on 8 vCPUs (AMD EPYC, Intel Xeon).", "HSE06 relaxation and single point, in our DFT code, 3 runs (145 atoms): 24 to 29 s each on one H100.", "the whole cell's rough r²SCAN force constants, by finite differences, in our DFT code, 4 runs (145 atoms): 142 to 170 s each on one H100."]}